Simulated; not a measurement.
{"formula": "YMgO(BO3)", "space_group": "Pnma", "property": "effective masses", "method": {"name": "r²SCAN without spin–orbit coupling or phonons, as the bare bands' conductivity masses, averaged over each edge's carriers at 300 K", "program": "The DFT code and BoltzTraP2 26.3.1", "known_error": "In our tests against HSE06 with spin–orbit coupling, r²SCAN's mean masses were 8% off for the electrons of 12 semiconductors and 13% off for the holes of nine, which were mostly too light."}, "notes": ["A carrier's mass is the harmonic mean over directions.", "The distance to the next band is the least at one k-point, among the states within 0.1 eV of the edge.", "The remaining notes are on the crystal's structure and ground state.", "The gap in r²SCAN is typically 20 to 30% too narrow, by our tests."], "values": {"electron_mass_mₑ": 0.59, "electron_masses_by_direction_mₑ": {"along b": 0.39, "along c": 0.62, "along a": 1.1}, "electron_density_of_states_mass_mₑ": 0.62, "effective_density_of_conduction_states_at_300_K_per_cm3": 1.2e+19, "conduction_bottom_at": "Γ", "distance_to_the_next_conduction_band_eV": 0.36, "hole_mass_mₑ": 2.8, "hole_masses_by_direction_mₑ": {"along c": 2.0, "along a": 2.2, "along b": 8.0}, "hole_density_of_states_mass_mₑ": 2.7, "effective_density_of_valence_states_at_300_K_per_cm3": 1.1e+20, "valence_top_at": "Γ", "distance_to_the_next_valence_band_eV": 0.09}, "structure": {"cell": {"a": 9.782, "b": 3.459, "c": 9.491}, "sites": [["Mg", "4c", 0.0884, 0.25, 0.1953], ["Y", "4c", 0.1203, 0.25, 0.5925], ["B", "4c", 0.1764, 0.25, 0.8821], ["O", "4c", 0.0104, 0.25, 0.386], ["O", "4c", 0.0404, 0.25, 0.8436], ["O", "4c", 0.2169, 0.25, 0.0224], ["O", "4c", 0.2732, 0.25, 0.7745]], "relaxed_in": "r²SCAN", "starting_structure": "a guess, made by putting other elements into a known structure and scaling its cell"}, "ground_state": {"method": "r²SCAN", "program": "dft", "energy_above_hull_meV_per_atom": 60, "magnetic_order": "none"}, "run_times": {"this_property": ["r²SCAN single point with band energies, 6 runs (28 atoms, 32 k-points): from 11 s (bands at 40 k-points) to 35 s (bands at 320 k-points) on 16 vCPUs (AMD EPYC), summing to 2.3 min.", "BoltzTraP2, band interpolation and Boltzmann transport (28 atoms, 8 bands, 508 irreducible k-points): 12 s on 4 vCPUs (AMD EPYC).", "Together these used 38 vCPU-minutes."]}}